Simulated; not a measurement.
{"formula": "Sr2RhPt3", "space_group": "R-3m", "property": "plasma frequency and Fermi velocity", "method": {"name": "r²SCAN", "program": "The DFT code and BoltzTraP2 26.3.1", "known_error": "In our tests on 28 metals, its plasma frequencies missed the measured ones by 13% in the median and were mostly too high, most of all in the magnets Fe and FeSn, at 1.7 and 2.6 times the measured."}, "notes": ["BoltzTraP2 interpolated the bands from 189 irreducible k-points. The sums over the Fermi surface are at 300 K, without spin–orbit coupling. The plasma frequency is Drude's, unscreened. All electrons are taken to have one mean free path λ, which isn't calculated. Correlations that make electrons heavier are left out."], "structure": {"cell": {"a": 5.497, "c": 13.478}, "sites": [["Sr", "6c", 0, 0, 0.3744], ["Rh", "3a", 0, 0, 0], ["Pt", "9d", 0.5, 0, 0.5]], "relaxed_in": "r²SCAN", "starting_structure": "a guess, made by putting other elements into another crystal's structure, and relaxing or resizing it with learned potentials"}, "values": {"plasma_frequency_eV": 3.87, "rms_fermi_velocity_1e5_m_per_s": 5.9, "resistivity_times_mean_free_path_1e-16_ohm_m2": 20.1, "lowest_plasma_frequency_eV": 3.85, "highest_plasma_frequency_eV": 3.88, "resistivity_times_mean_free_path_along_best_axis_1e-16_ohm_m2": 20.1, "resistivity_times_mean_free_path_along_worst_axis_1e-16_ohm_m2": 20.1}, "ground_state": {"method": "r²SCAN", "program": "dft", "energy_above_hull_meV_per_atom": 0, "magnetic_order": "none"}, "notes_on_the_results": {"notes": ["The plasma frequency is 3.88 eV in the ab plane and 3.85 along c, with a root mean square of 3.87. On their own k-mesh, these sums have 0.32 states per eV and atom at the Fermi level."]}, "run_times": {"this_property": ["r²SCAN single point with band energies, 2 runs (6 atoms, 7×7×7 k-mesh): 11 s (bands at 189 k-points) and 14 s (bands at 85 k-points) on 4 vCPUs (AMD EPYC).", "r²SCAN single point with band energies (6 atoms, 7×7×7 k-mesh, bands at 320 k-points): 10 s on 16 vCPUs (AMD EPYC).", "BoltzTraP2, band interpolation and Boltzmann transport, 2 runs (6 atoms, 5 bands): 5 s (85 irreducible k-points) and 5 s (189 irreducible k-points) on 4 vCPUs (Intel Xeon).", "Together these used 5.0 vCPU-minutes."]}}